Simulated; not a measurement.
{"material": "Im-3m Na(110) on Pbca HfO₂(011)", "family": "metals on semiconductors and insulators", "design": {"substrate": "HfO2 Pbca", "film": "Na", "fit": 1}, "method": "One abrupt interface between two stoichiometric slabs in vacuum, at 0 K, with the film strained to the substrate. Indices are on the axes of each space group's standard setting. Each crystal was relaxed beforehand in r²SCAN+rVV10 in VASP. The learned potential PET-MAD ranked its faces and endings, and with D3 chose the arrangement, and but for magnetic metals and some other magnets set the film's thinning and inner displacements and each slab's far face, which DFT holds as they are. r²SCAN+rVV10 in our DFT code (PAW, 480 eV, dipole correction) relaxed up to 6 Å on each side of the interface, and the same atoms of each slab alone, for up to three pairs of endings. The values are those of the pair with the highest work of separation less the cost of its two cuts, which is the potential's less what the bare slabs gain in DFT. Band edges are those of the unstrained bulk crystals in HSE06, plus any spin–orbit shift from r²SCAN in VASP, lined up by the atoms' potentials in each slab's middle, and followed to the interface along any field there.", "check_against_measurements": {"summary": "The barriers were compared with published measurements on 249 pairs, whatever face was measured and with a pair's two barriers related by its measured gap, and were 0.45 eV off for electrons and 0.53 for holes (root mean square), with the largest misses on wide gaps. Their differences between two substrates under one metal beat predicting none, though for electrons only narrowly without the gaps of over 5 eV, but those between two metals on one substrate didn't: they were 0.44 eV off against 0.38, though 70% of those measured at 0.2 eV or more had the right sign. The works were compared with those of 62 pairs, mostly from liquid drops on ceramics or glass and then raised by 28% (the median by which the solid metals' calculated surface energies exceed their liquids' measured surface tensions), and were 0.76 J/m² too high on average, most of all on nitrides, SiC and diamond, and their differences were worse than predicting none (1.04 against 0.54 J/m²). The dipole is unchecked. Where two metals' barriers were calculated to differ by 0.65 eV or more, the measured difference was typically a third of that, so a ranking of metals is the calculation's, and may not hold in real contacts. The 25 electron barriers that were calculated at 0.6 eV or less, with 1.5 eV or more for holes, were 0.5 eV too low on average. About a fifth of the library was added after this comparison: most of its magnets, ordered alloys and semimetals, every crystal of over 24 atoms, and those with Pr, Nd or a noble gas. Eleven electron barriers with those metals, seven of them Cr's, were then 0.77 eV off, or 0.43 without Cr on BN, which was 2.2 eV too low. Three more were stopped unfinished.", "properties": {"electron barrier": {"bar": "missed, with an error in a change of substrate of 0.63 eV, against a bar of 0.40 and 1.31 for predicting no change", "least_change_taken_as_resolved": "0.65 eV"}, "hole barrier": {"bar": "missed, with an error in a change of substrate of 0.80 eV, against a bar of 0.40 and 1.71 for predicting no change", "least_change_taken_as_resolved": "0.8 eV"}}, "failed": {"a barrier's change between two metals on one substrate": "an error of 0.44 eV, against a bar of 0.40 and 0.38 for predicting no change", "work of separation": "an error in a change of 1.04 J/m², against a bar of 0.45 and 0.54 for predicting no change"}}, "known_limit": "Against measurements of liquid metals on crystals with a gap, this method's works of separation did worse than predicting no change. They are those of ideal, clean faces, and can be many times the measured ones, above all on diamond, SiC and nitrides.", "warnings": ["Nothing tests how far the two crystals would react in time, or whether this interface could be grown. Other faces, endings or oxygen contents can give very different values."], "caution": "Some of these results are doubtful; see the notes after them.", "substrate": {"formula": "HfO2", "space_group": "Pbca", "lattice_lengths_A": [5.037, 9.968, 5.214], "face": "(011)", "cells_in_the_ending": 1, "outer_planes_before_relaxing": "HfO, HfO₂ at 0.4 Å, O₃ at 0.8 Å, HfO at 1.2 Å", "on_the_relaxed_bare_face": "each element's outermost atom lies at a depth of 0.0 Å for O and 0.7 Å for Hf", "hse06_gap_eV": 6.01, "r2scan_rvv10_gap_without_spin_orbit_coupling_eV": 4.88, "spin_orbit_coupling_included": true, "bare_ionisation_energy_eV": 7.67, "bare_electron_affinity_eV": 1.66}, "film": {"formula": "Na", "space_group": "Im-3m", "lattice_lengths_A": [4.183, 4.183, 4.183], "face": "(110)", "cells_in_the_ending": 1, "outer_planes_before_relaxing": "Na, Na at 3.0 Å", "note": "The lattice lengths are the unstrained crystal's, and the bare levels the strained film's.", "bare_work_function_eV": 2.92}, "fit": "9 cells of Na(110) on 2 of HfO₂(011), with [1-12] along [100], in 113.3 Å² and 228 atoms; the film is strained by +3.5% and −1.7% in the plane and −0.2% along its normal", "values": {"electron_barrier_eV": 1.13, "hole_barrier_eV": 4.88, "work_of_separation_J_per_m2": 1.0, "shortest_distance_across_A": 2.23, "interface_dipole_eV": 0.13}, "standard_errors": {}, "definitions": {"electron_barrier_eV": "The substrate's conduction edge less the Fermi level.", "hole_barrier_eV": "The Fermi level less the substrate's valence edge.", "work_of_separation_J_per_m2": "The energy to part the interface into two relaxed slabs, with the film still strained.", "shortest_distance_across_A": "The shortest distance between an atom of the substrate and one of the film.", "interface_dipole_eV": "How far joining raises the film's levels against the substrate's, from where a common vacuum level puts them."}, "search": ["the learned potential PET-MAD, with D3's dispersion, relaxed 32 placings, and has a work of separation of 1.23 J/m² for this one", "HfO₂ ends, before relaxing and in one cell of its face, in HfO, HfO₂ at 0.4 Å, O₃ at 0.8 Å, HfO at 1.2 Å"], "other_endings": [], "bonding": "shortest distance across 2.23 Å (Na–O, the film's atom first); contacts within 1.17 times their covalent radii and 0.7 Å of both atoms' shortest: Na–O 14.1 per nm² at 2.23–2.60 Å, Na–Hf 0.9 per nm² at 3.48 Å", "structure": {"cell_A": [[10.074, 0.0, 0.0], [0.0, 11.249, 0.0], [0.0, 0.0, 43.2]], "symbols": "Hf O Hf O O O O O O Hf O Hf Hf O Hf O O O O O O Hf O Hf Hf O Hf O O O O O O Hf O Hf Hf O Hf O O O O O O Hf O Hf Hf O Hf O O O O O O Hf O Hf Hf O Hf O O O O O O Hf O Hf Hf O Hf O O O O O O Hf O Hf Hf O Hf O O O O O O Hf O Hf Hf O Hf O O O O O O Hf O Hf Hf O Hf O O O O O O Hf O Hf Hf O Hf O O O O O O Hf O Hf Hf O Hf O O O O O O Hf O Hf Hf O Hf O O O O O O Hf O Hf Hf O Hf O O O O O O Hf O Hf Hf O Hf O O O O O O Hf O Hf Hf O Hf O O O O O O Hf O Hf Na Na Na Na Na Na Na Na Na Na Na Na Na Na Na Na Na Na Na Na Na Na Na Na Na Na Na Na Na Na Na Na Na Na Na Na", "substrate_atoms": 192, "positions_from_the_learned_potential_A": [[4.28, 10.66, 8.09], [0.53, 0.67, 7.3], [1.38, 4.96, 8.0], [2.39, 6.56, 7.44], [2.56, 3.29, 8.09], [5.13, 3.3, 8.2], [2.68, 9.3, 8.38], [5.16, 8.84, 8.24], [4.64, 5.66, 8.65], [3.68, 7.47, 8.69], [3.07, 0.69, 9.01], [1.3, 1.78, 8.79], [3.85, 3.84, 9.68], [2.06, 5.07, 9.84], [1.35, 9.25, 9.98], [0.37, 11.08, 9.78], [0.03, 7.66, 10.45], [2.56, 7.58, 10.46], [0.06, 2.3, 10.54], [2.56, 2.43, 10.72], [3.1, 10.03, 10.97], [3.75, 0.72, 11.03], [4.47, 5.0, 11.31], [1.21, 6.14, 11.38], [3.83, 8.39, 12.06], [0.64, 9.46, 12.06], [1.23, 2.57, 12.38], [1.88, 4.49, 12.49], [2.51, 0.84, 12.69], [5.02, 0.79, 12.8], [2.51, 6.88, 12.91], [5.02, 6.82, 13.02], [4.37, 3.17, 13.24], [3.75, 5.11, 13.32], [3.18, 9.52, 13.62], [1.29, 10.56, 13.64], [3.75, 1.52, 14.38], [1.86, 2.56, 14.41], [1.29, 6.97, 14.71], [0.66, 8.91, 14.79], [0.01, 5.26, 15.0], [2.53, 5.2, 15.11], [0.01, 0.05, 15.22], [2.53, 11.24, 15.33], [3.18, 7.59, 15.55], [3.81, 9.52, 15.63], [4.37, 2.69, 15.93], [1.23, 3.73, 15.95], [3.81, 5.94, 16.69], [0.66, 6.98, 16.72], [1.23, 0.14, 17.02], [1.86, 2.08, 17.1], [2.51, 9.67, 17.31], [5.02, 9.62, 17.42], [2.51, 4.47, 17.53], [5.02, 4.41, 17.64], [4.37, 0.75, 17.86], [3.75, 2.69, 17.94], [3.18, 7.11, 18.24], [1.29, 8.15, 18.26], [3.75, 10.35, 19.0], [1.86, 0.14, 19.03], [1.29, 4.56, 19.33], [0.66, 6.49, 19.41], [0.01, 2.84, 19.62], [2.53, 2.78, 19.73], [0.01, 8.88, 19.84], [2.55, 8.81, 19.98], [3.13, 5.19, 20.23], [3.82, 7.1, 20.22], [4.41, 0.19, 20.61], [1.21, 1.28, 20.53], [3.8, 3.53, 21.28], [0.55, 4.64, 21.38], [1.28, 8.96, 21.61], [1.94, 10.89, 21.69], [2.5, 7.24, 21.98], [5.0, 7.35, 22.06], [2.49, 2.06, 22.14], [5.01, 2.01, 22.2], [4.67, 9.8, 22.9], [3.72, 0.37, 22.61], [2.94, 4.52, 22.92], [1.23, 5.79, 22.92], [3.77, 7.91, 23.72], [2.0, 9.01, 23.68], [1.35, 2.22, 23.84], [0.36, 3.97, 24.14], [9.99, 0.82, 24.41], [2.4, 0.43, 24.27], [9.98, 6.35, 24.37], [2.49, 6.4, 24.6], [2.62, 3.07, 25.27], [3.68, 4.73, 24.8], [4.59, 8.9, 25.34], [0.87, 10.29, 24.69], [9.32, 10.66, 8.09], [5.57, 0.67, 7.3], [6.42, 4.96, 8.0], [7.42, 6.56, 7.44], [7.6, 3.29, 8.09], [0.1, 3.3, 8.2], [7.72, 9.3, 8.38], [0.12, 8.84, 8.24], [9.68, 5.66, 8.65], [8.72, 7.47, 8.69], [8.11, 0.69, 9.01], [6.33, 1.78, 8.79], [8.89, 3.84, 9.68], [7.1, 5.07, 9.84], [6.39, 9.25, 9.98], [5.41, 11.08, 9.78], [5.06, 7.66, 10.45], [7.6, 7.58, 10.46], [5.1, 2.3, 10.54], [7.6, 2.43, 10.72], [8.13, 10.03, 10.97], [8.79, 0.72, 11.03], [9.51, 5.0, 11.31], [6.25, 6.14, 11.38], [8.87, 8.39, 12.06], [5.68, 9.46, 12.06], [6.27, 2.57, 12.38], [6.92, 4.49, 12.49], [7.54, 0.84, 12.69], [10.06, 0.79, 12.8], [7.54, 6.88, 12.91], [10.06, 6.82, 13.02], [9.41, 3.17, 13.24], [8.79, 5.11, 13.32], [8.22, 9.52, 13.62], [6.33, 10.56, 13.64], [8.79, 1.52, 14.38], [6.89, 2.56, 14.41], [6.33, 6.97, 14.71], [5.7, 8.91, 14.79], [5.05, 5.26, 15.0], [7.57, 5.2, 15.11], [5.05, 0.05, 15.22], [7.57, 11.24, 15.33], [8.22, 7.59, 15.55], [8.84, 9.52, 15.63], [9.41, 2.69, 15.93], [6.27, 3.73, 15.95], [8.84, 5.94, 16.69], [5.7, 6.98, 16.72], [6.27, 0.14, 17.02], [6.89, 2.08, 17.1], [7.54, 9.67, 17.31], [10.06, 9.62, 17.42], [7.54, 4.47, 17.53], [10.06, 4.41, 17.64], [9.41, 0.75, 17.86], [8.79, 2.69, 17.94], [8.22, 7.11, 18.24], [6.33, 8.15, 18.26], [8.79, 10.35, 19.0], [6.89, 0.14, 19.03], [6.33, 4.56, 19.33], [5.7, 6.49, 19.41], [5.05, 2.84, 19.62], [7.57, 2.78, 19.73], [5.05, 8.88, 19.84], [7.59, 8.81, 19.97], [8.17, 5.18, 20.22], [8.85, 7.1, 20.22], [9.45, 0.19, 20.61], [6.25, 1.28, 20.53], [8.83, 3.53, 21.27], [5.58, 4.64, 21.38], [6.32, 8.96, 21.6], [6.98, 10.89, 21.69], [7.54, 7.24, 21.97], [10.04, 7.35, 22.06], [7.53, 2.06, 22.13], [10.05, 2.02, 22.2], [9.71, 9.8, 22.9], [8.76, 0.37, 22.61], [7.97, 4.51, 22.91], [6.26, 5.8, 22.92], [8.81, 7.9, 23.72], [7.04, 9.0, 23.68], [6.38, 2.22, 23.84], [5.41, 3.98, 24.12], [4.95, 0.82, 24.41], [7.44, 0.43, 24.27], [4.95, 6.37, 24.38], [7.53, 6.4, 24.59], [7.65, 3.06, 25.27], [8.69, 4.72, 24.79], [9.65, 8.88, 25.33], [5.91, 10.29, 24.68], [0.83, 7.29, 35.9], [9.23, 6.03, 32.95], [0.93, 7.55, 29.95], [0.97, 7.11, 26.18], [0.83, 11.04, 35.9], [9.23, 9.78, 32.95], [1.06, 0.03, 28.64], [8.67, 9.25, 27.27], [4.19, 9.79, 35.9], [2.51, 8.53, 32.95], [3.88, 9.77, 30.43], [3.4, 9.1, 27.2], [7.55, 8.54, 35.9], [5.87, 7.28, 32.95], [7.27, 8.45, 30.19], [6.09, 7.19, 26.16], [0.83, 3.54, 35.9], [9.23, 2.29, 32.95], [0.89, 3.58, 30.33], [8.58, 1.22, 26.15], [4.19, 2.29, 35.9], [2.51, 1.04, 32.95], [4.17, 2.24, 29.93], [3.51, 1.2, 26.16], [7.55, 1.04, 35.9], [5.87, 11.03, 32.95], [8.05, 1.49, 30.0], [6.01, 11.04, 28.22], [4.19, 6.04, 35.9], [2.51, 4.78, 32.95], [3.97, 5.73, 28.76], [1.32, 3.67, 27.08], [7.55, 4.79, 35.9], [5.87, 3.54, 32.95], [8.46, 5.39, 28.73], [6.29, 3.53, 27.09]], "relaxed_positions_A": [[4.28, 10.66, 8.09], [0.53, 0.67, 7.3], [1.38, 4.96, 8.0], [2.39, 6.56, 7.44], [2.56, 3.29, 8.09], [5.13, 3.3, 8.2], [2.68, 9.3, 8.38], [5.16, 8.84, 8.24], [4.64, 5.66, 8.65], [3.68, 7.47, 8.69], [3.07, 0.69, 9.01], [1.3, 1.78, 8.79], [3.85, 3.84, 9.68], [2.06, 5.07, 9.84], [1.35, 9.25, 9.98], [0.37, 11.08, 9.78], [0.03, 7.66, 10.45], [2.56, 7.58, 10.46], [0.06, 2.3, 10.54], [2.56, 2.43, 10.72], [3.1, 10.03, 10.97], [3.75, 0.72, 11.03], [4.47, 5.0, 11.31], [1.21, 6.14, 11.38], [3.83, 8.39, 12.06], [0.64, 9.46, 12.06], [1.23, 2.57, 12.38], [1.88, 4.49, 12.49], [2.51, 0.84, 12.69], [5.02, 0.79, 12.8], [2.51, 6.88, 12.91], [5.02, 6.82, 13.02], [4.37, 3.17, 13.24], [3.75, 5.11, 13.32], [3.18, 9.52, 13.62], [1.29, 10.56, 13.64], [3.75, 1.52, 14.38], [1.86, 2.56, 14.41], [1.29, 6.97, 14.71], [0.66, 8.91, 14.79], [0.01, 5.26, 15.0], [2.53, 5.2, 15.11], [0.01, 0.05, 15.22], [2.53, 11.24, 15.33], [3.18, 7.59, 15.55], [3.81, 9.52, 15.63], [4.37, 2.69, 15.93], [1.23, 3.73, 15.95], [3.81, 5.94, 16.69], [0.66, 6.98, 16.72], [1.23, 0.14, 17.02], [1.86, 2.08, 17.1], [2.51, 9.67, 17.31], [5.02, 9.62, 17.42], [2.51, 4.47, 17.53], [5.02, 4.41, 17.64], [4.37, 0.75, 17.86], [3.75, 2.69, 17.94], [3.18, 7.11, 18.24], [1.29, 8.15, 18.26], [3.75, 10.35, 19.0], [1.86, 0.14, 19.03], [1.29, 4.56, 19.33], [0.66, 6.49, 19.41], [0.01, 2.84, 19.62], [2.53, 2.78, 19.73], [0.01, 8.88, 19.84], [2.54, 8.82, 19.96], [3.16, 5.18, 20.18], [3.81, 7.1, 20.26], [4.38, 0.24, 20.56], [1.22, 1.29, 20.56], [3.81, 3.53, 21.29], [0.6, 4.61, 21.35], [1.25, 8.96, 21.64], [1.9, 10.89, 21.69], [2.5, 7.24, 21.95], [5.01, 7.28, 22.05], [2.51, 2.06, 22.15], [5.03, 1.99, 22.21], [4.53, 9.7, 22.7], [3.74, 0.33, 22.62], [2.99, 4.55, 22.88], [1.23, 5.77, 22.95], [3.76, 7.92, 23.73], [1.92, 8.97, 23.69], [1.37, 2.2, 23.87], [0.4, 3.99, 24.06], [10.02, 0.76, 24.41], [2.44, 0.41, 24.25], [9.99, 6.39, 24.39], [2.49, 6.37, 24.58], [2.64, 3.07, 25.23], [3.72, 4.74, 24.79], [4.52, 8.98, 25.28], [0.96, 10.29, 24.84], [9.32, 10.66, 8.09], [5.57, 0.67, 7.3], [6.42, 4.96, 8.0], [7.42, 6.56, 7.44], [7.6, 3.29, 8.09], [0.1, 3.3, 8.2], [7.72, 9.3, 8.38], [0.12, 8.84, 8.24], [9.68, 5.66, 8.65], [8.72, 7.47, 8.69], [8.11, 0.69, 9.01], [6.33, 1.78, 8.79], [8.89, 3.84, 9.68], [7.1, 5.07, 9.84], [6.39, 9.25, 9.98], [5.41, 11.08, 9.78], [5.06, 7.66, 10.45], [7.6, 7.58, 10.46], [5.1, 2.3, 10.54], [7.6, 2.43, 10.72], [8.13, 10.03, 10.97], [8.79, 0.72, 11.03], [9.51, 5.0, 11.31], [6.25, 6.14, 11.38], [8.87, 8.39, 12.06], [5.68, 9.46, 12.06], [6.27, 2.57, 12.38], [6.92, 4.49, 12.49], [7.54, 0.84, 12.69], [10.06, 0.79, 12.8], [7.54, 6.88, 12.91], [10.06, 6.82, 13.02], [9.41, 3.17, 13.24], [8.79, 5.11, 13.32], [8.22, 9.52, 13.62], [6.33, 10.56, 13.64], [8.79, 1.52, 14.38], [6.89, 2.56, 14.41], [6.33, 6.97, 14.71], [5.7, 8.91, 14.79], [5.05, 5.26, 15.0], [7.57, 5.2, 15.11], [5.05, 0.05, 15.22], [7.57, 11.24, 15.33], [8.22, 7.59, 15.55], [8.84, 9.52, 15.63], [9.41, 2.69, 15.93], [6.27, 3.73, 15.95], [8.84, 5.94, 16.69], [5.7, 6.98, 16.72], [6.27, 0.14, 17.02], [6.89, 2.08, 17.1], [7.54, 9.67, 17.31], [10.06, 9.62, 17.42], [7.54, 4.47, 17.53], [10.06, 4.41, 17.64], [9.41, 0.75, 17.86], [8.79, 2.69, 17.94], [8.22, 7.11, 18.24], [6.33, 8.15, 18.26], [8.79, 10.35, 19.0], [6.89, 0.14, 19.03], [6.33, 4.56, 19.33], [5.7, 6.49, 19.41], [5.05, 2.84, 19.62], [7.57, 2.78, 19.73], [5.05, 8.88, 19.84], [7.58, 8.82, 19.96], [8.2, 5.18, 20.18], [8.84, 7.1, 20.26], [9.42, 0.24, 20.56], [6.26, 1.29, 20.56], [8.85, 3.53, 21.3], [5.63, 4.61, 21.35], [6.29, 8.96, 21.64], [6.94, 10.89, 21.69], [7.53, 7.25, 21.95], [10.04, 7.28, 22.05], [7.54, 2.06, 22.14], [10.06, 1.99, 22.21], [9.57, 9.71, 22.7], [8.78, 0.33, 22.63], [8.02, 4.55, 22.88], [6.27, 5.78, 22.95], [8.8, 7.92, 23.72], [6.96, 8.97, 23.69], [6.4, 2.19, 23.86], [5.44, 4.0, 24.04], [4.98, 0.75, 24.4], [7.48, 0.41, 24.24], [4.96, 6.4, 24.4], [7.53, 6.38, 24.57], [7.67, 3.06, 25.22], [8.74, 4.73, 24.81], [9.56, 8.97, 25.27], [5.99, 10.3, 24.83], [0.94, 7.34, 35.98], [9.33, 6.08, 33.03], [1.06, 7.54, 30.05], [1.0, 7.08, 26.23], [0.94, 11.08, 35.98], [9.33, 9.83, 33.03], [1.13, 0.03, 28.99], [8.85, 9.21, 27.37], [4.29, 9.83, 35.98], [2.62, 8.58, 33.03], [4.06, 9.75, 30.51], [3.44, 9.12, 27.26], [7.65, 8.59, 35.98], [5.97, 7.33, 33.03], [7.47, 8.49, 30.33], [6.08, 7.16, 26.24], [0.94, 3.59, 35.98], [9.33, 2.33, 33.03], [1.01, 3.55, 30.45], [8.63, 1.23, 26.21], [4.29, 2.34, 35.98], [2.62, 1.08, 33.03], [4.3, 2.2, 30.0], [3.54, 1.18, 26.2], [7.65, 1.09, 35.98], [5.97, 11.08, 33.03], [8.06, 1.49, 30.14], [6.15, 10.95, 28.25], [4.29, 6.09, 35.98], [2.62, 4.83, 33.03], [4.29, 5.85, 29.31], [1.57, 3.67, 27.23], [7.65, 4.84, 35.98], [5.97, 3.58, 33.03], [8.53, 5.36, 28.88], [6.37, 3.49, 27.18]], "largest_force_eV_per_A": 0.031}, "notes_on_the_results": {"warnings": ["The joined cell has rearranged, moving an atom of Na in Na by 2.2 Å, and another search could end elsewhere.", "In the joined cell, through much of the slab of Na, some distances between neighbours have changed by about 0.4 Å beyond any strain, so it may no longer have the structure that is named."]}, "run_times": ["structure search with the learned potential PET-MAD and D3 (228 atoms): 569 s on 16 vCPUs (Intel Xeon).", "r²SCAN+rVV10 potentials and edges of a bulk crystal in our DFT code (24 atoms): 12 s on 16 vCPUs (Intel Xeon).", "HSE06 band edges of a bulk crystal in our DFT code (24 atoms): 25 s on 60 vCPUs (AMD EPYC).", "r²SCAN+rVV10 relaxation of a slab in our DFT code, 3 runs (36 to 228 atoms): 20 to 1,576 s each on 16 vCPUs (AMD EPYC).", "r²SCAN+rVV10 single point of a slab in our DFT code, 2 runs (192 to 228 atoms): 191 to 468 s each on 60 vCPUs (Intel Xeon).", "r²SCAN+rVV10 single point of a slab in our DFT code (36 atoms): 24 s on 16 vCPUs (AMD EPYC)."]}